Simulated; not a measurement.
{"property": "segregation of a dopant, solute or vacancy to a planar fault", "host": "BAs", "host_structure": "zinc-blende", "fault": "coherent twin boundary on (1 1 1)", "guest": "Se on a site of As, at a charge of +1", "series": ["Guests on sites of As at the coherent twin boundary on (1 1 1) in zinc-blende BAs"], "definition": "A segregation energy is that of the cell with the guest at a site, less that with it at the reference, 7.3 Å from the fault's middle. A negative one means that the fault binds the guest. The twin is a rotated one, which keeps the crystal's polarity. The cell has a uniform background of opposite charge, and no free carriers. The record is for this charge alone, which needn't be the stable one. The fault is polar: in r²SCAN an electron's potential energy steps by −0.027 eV across it, as the height rises towards the cation face. So a positive guest lies 0.027 eV higher anywhere above the fault, until free carriers screen the step. Its energies are shifted to count from the crystal on the other side, with the repeated cell's own field taken out. Every method takes r²SCAN's step, so they agree more than they otherwise would. ", "method": "r²SCAN in VASP 6.6.1, with plane waves and PAW, in a fixed periodic cell of 288 sites, in which the faults lie 17 Å apart and the guest 11.7 Å from its images. The learned potential PET-MAD, which knows no charge, relaxed 24 starts, with the guest or its neighbours pushed off each site. r²SCAN relaxed every atom, from each ideal site, shaken and without symmetry. It took the PAW files As, B and Se, and our own optimiser moved the atoms. Any Bader charges are critic2's, on VASP's grid, and any moments are within the PAW spheres. The plane waves had a cutoff of 400 eV, with Gaussian smearing of 0.01 eV, and energies are taken to zero width. The k-mesh was 2×2×1, shifted off Γ. Each final structure was run with and without spin, unless it had closed shells and a gap of over 0.4 eV, and the lower state kept. HSE06 and PBEsol repeated the main sites as single points on r²SCAN's structures, at 400 and 400 eV. The structures were scaled by 0.998 for PBEsol, which brings the pure host to that functional's own volume. HSE06 began from r²SCAN's spin, at the one k-point (¼, ¼, ¼) and with a coarser grid for the orbitals, and its energies add r²SCAN's change from those to its own mesh and grid. There is no spin–orbit coupling, and no vibration or temperature. Neighbours are listed out to 2.53 Å, or to 1.22 times the nearest one's distance if that is more. The clean fault's and the perfect crystal's values are from smaller cells, with their own meshes and cutoffs. VASP's warning BRMIX is harmless where it comes from starting a charged cell with neutral atoms' densities.", "known_errors": "No segregation energy has been checked against a measurement. Wider or longer cells moved ten guests' energies by 0.003 eV (3%) on average, and at most by 0.019. A search with about three times the starts, and harder shakes, changed one of 32 cases drawn at random by over 0.01 eV: an interstitial H, by 0.08. None of those guests had a lone pair. Any checks and tests that are quoted were made in another program, our DFT code, on like cells. On 33 cases in semiconductors, the two programs' segregation energies differed on average by 0.005 eV (2%) in r²SCAN and 0.004 (2%) in HSE06, and at most by 0.04 of 1.5 eV.", "segregation_energy_on_the_site_nearest_the_fault's_middle_eV": {"r2SCAN": 0.014, "HSE06": 0.022, "PBEsol": 0.021}, "agreement": "The methods agree on the sign. They span 0.008, or 42% of their mean size.", "lowest_site_near_the_fault": {"height_ang": -4.5, "segregation_energy_eV": {"r2SCAN": -0.003, "HSE06": -0.003, "PBEsol": -0.004}}, "sites": [{"height_ang": 1.05, "segregation_energy_eV": {"r2SCAN": 0.014, "HSE06": 0.022, "PBEsol": 0.021}, "r2SCAN": {"without_the_guest": {"stacking": "hexagonal", "neighbours_ang": "3 B at 2.074, 1 B at 2.094"}, "neighbours_ang": "3 B at 2.122, 1 B at 2.149", "move_off_the_site_ang": 0.0, "bader_charge_e": -0.7, "gap_on_a_mesh_that_misses_the_band_edges_eV": 1.35}}, {"height_ang": -1.74, "segregation_energy_eV": {"r2SCAN": 0.002, "HSE06": 0.004, "PBEsol": 0.001}, "r2SCAN": {"without_the_guest": {"stacking": "cubic", "neighbours_ang": "4 B at 2.073"}, "neighbours_ang": "4 B at 2.117", "move_off_the_site_ang": 0.0, "bader_charge_e": -0.8, "gap_on_a_mesh_that_misses_the_band_edges_eV": 1.32}}, {"height_ang": 3.81, "segregation_energy_eV": {"r2SCAN": 0.034}, "r2SCAN": {"without_the_guest": {"stacking": "cubic", "neighbours_ang": "4 B at 2.071"}, "neighbours_ang": "1 B at 2.111, 3 B at 2.120", "move_off_the_site_ang": 0.0, "bader_charge_e": -0.8, "gap_on_a_mesh_that_misses_the_band_edges_eV": 1.37}}, {"height_ang": -4.5, "segregation_energy_eV": {"r2SCAN": -0.003, "HSE06": -0.003, "PBEsol": -0.004}, "r2SCAN": {"without_the_guest": {"stacking": "cubic", "neighbours_ang": "4 B at 2.073"}, "neighbours_ang": "4 B at 2.120", "move_off_the_site_ang": 0.0, "bader_charge_e": -0.7, "gap_on_a_mesh_that_misses_the_band_edges_eV": 1.37}}, {"height_ang": 6.57, "segregation_energy_eV": {"r2SCAN": 0.029}, "r2SCAN": {"without_the_guest": {"stacking": "cubic", "neighbours_ang": "4 B at 2.073"}, "neighbours_ang": "4 B at 2.120", "move_off_the_site_ang": 0.0, "bader_charge_e": -0.7, "gap_on_a_mesh_that_misses_the_band_edges_eV": 1.36}}, {"height_ang": -7.26, "role": "the reference", "stands_at_eV": 0.0, "r2SCAN": {"without_the_guest": {"stacking": "cubic", "neighbours_ang": "4 B at 2.073"}, "neighbours_ang": "4 B at 2.120", "move_off_the_site_ang": 0.0, "bader_charge_e": -0.7, "gap_on_a_mesh_that_misses_the_band_edges_eV": 1.37}}], "clean_fault_r2SCAN": {"energy_mJ_per_m2": 15.7, "expansion_along_the_normal_ang": 0.021, "volume_for_each_site_ang3": 13.73}, "perfect_crystal_r2SCAN": {"space_group": "F-43m (216)", "unstrained_cell_to_which_the_indices_refer": {"a_ang": 4.787, "b_ang": 4.787, "c_ang": 4.787, "alpha": 90.0, "beta": 90.0, "gamma": 90.0}, "bulk_modulus_at_fixed_shape_and_sites_GPa": 142, "unstrained_gap_on_its_own_denser_mesh_eV": 1.4}, "structures_r2SCAN": {"about": "The atoms are those nearest the guest, in Å from it, with z along the fault's normal.", "cell_ang": [[10.154, -5.862, 0.0], [0.0, 11.725, 0.0], [0.0, 0.0, 33.204]], "at_a_height_of_1.05_ang": ["Se 0.000 0.000 0.000", "B 1.731 0.999 0.712", "B 0.000 -1.999 0.712", "B -1.731 0.999 0.713", "B 0.000 0.001 -2.149", "As -1.689 2.943 -0.008", "As 1.689 2.944 -0.008", "As 3.394 -0.010 -0.008", "As -1.705 -2.935 -0.008", "As -3.394 -0.010 -0.008", "As 1.705 -2.935 -0.008", "As 1.691 0.974 2.781", "As -1.690 0.975 2.781", "As 0.000 -1.953 2.781", "As 0.000 -1.969 -2.793", "As 1.705 0.985 -2.793", "As -1.706 0.985 -2.793"], "at_the_reference": ["Se 0.000 0.000 0.000", "B 0.000 0.000 -2.120", "B -1.730 -0.998 0.709", "B 1.731 -0.998 0.709", "B 0.000 1.998 0.709", "As 1.705 2.935 -0.006", "As -1.689 -2.944 -0.006", "As 1.690 -2.943 -0.006", "As -1.704 2.935 -0.006", "As 3.395 0.009 -0.006", "As -3.395 0.009 -0.006", "As 1.704 0.984 -2.769", "As -1.690 -0.976 2.781", "As 1.690 -0.975 2.781", "As 0.000 -1.968 -2.769", "As 0.000 1.952 2.781", "As -1.705 0.984 -2.769"]}, "run_times": ["r²SCAN relaxation of the perfect crystal, in VASP (2 atoms): 78 s on 16 vCPUs (AMD EPYC).", "r²SCAN relaxation of a fault, with single points of it and of the perfect crystal, in VASP, 2 runs (24 to 52 atoms): 210 to 814 s each on 32 vCPUs (AMD EPYC).", "a search of a guest's sites and forms on the learned potential PET-MAD (288 atoms): 159 s on 16 vCPUs (AMD EPYC).", "r²SCAN runs of the wide cell without a guest, in VASP, 2 runs (288 atoms): 1,060 to 4,587 s each on 32 vCPUs (AMD EPYC, Intel Xeon).", "r²SCAN relaxation and single point of a guest at one site, in VASP, 6 runs (288 atoms): 2,897 to 4,750 s each on 32 vCPUs (AMD EPYC, Intel Xeon).", "HSE06 single points on r²SCAN's structures, in VASP, 4 runs (288 atoms): 3,492 to 7,068 s each on 32 vCPUs (AMD EPYC, Intel Xeon).", "PBEsol search for the perfect crystal's volume, in VASP (2 atoms): 12 s on 16 vCPUs (AMD EPYC).", "PBEsol single points on r²SCAN's structures, in VASP, 4 runs (288 atoms): 345 to 603 s each on 32 vCPUs (AMD EPYC, Intel Xeon)."]}